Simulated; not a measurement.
{"material": "C2/c Ta₂O₅(100) on P6₃mc AlN(11-20)", "family": "junctions of semiconductors and insulators", "design": {"substrate": "AlN", "film": "Ta2O5", "fit": 1}, "method": "One abrupt interface between two stoichiometric slabs in vacuum, at 0 K, with the film strained to the substrate. Indices are on the axes of each space group's standard setting. Each crystal was relaxed beforehand in r²SCAN+rVV10 in VASP. The learned potential PET-MAD ranked its faces and endings, and with D3 chose the arrangement, and but for magnetic metals and some other magnets set the film's thinning and inner displacements and each slab's far face, which DFT holds as they are. r²SCAN+rVV10 in our DFT code (PAW, 480 eV, dipole correction) relaxed up to 6 Å on each side of the interface, and the same atoms of each slab alone, for up to three pairs of endings. The values are those of the pair with the highest work of separation less the cost of its two cuts, which is the potential's less what the bare slabs gain in DFT. Band edges are those of the unstrained bulk crystals in HSE06, plus any spin–orbit shift from r²SCAN in VASP, lined up by the atoms' potentials in each slab's middle, and followed to the interface along any field there.", "check_against_measurements": {"summary": "The valence offsets were compared with published measurements on 103 pairs, whatever face was measured, and the conduction offsets on 40, many of them derived from measured gaps. They were 0.91 and 0.93 eV off (root mean square). Half of the valence offsets were within 0.38 eV, but 19 missed by over 1 eV, and the worst by 3.9 eV. Sorted afterwards, those with a face that is said to be made neutral by a partly filled plane, or with a warning of a field, did no better than predicting no change, and those with a gap of over 6 eV were about 1.2 eV off. The work and the dipole are unchecked. About a fifth of the library was added after this comparison: most of its magnets, ordered alloys and semimetals, every crystal of over 24 atoms, and those with Pr, Nd or a noble gas.", "properties": {"valence offset": {"bar": "missed, with a mean error in a change of 0.92 eV, against a bar of 0.35 and 1.76 for predicting no change", "least_change_taken_as_resolved": "0.95 eV"}, "conduction offset": {"bar": "missed, with a mean error in a change of 0.70 eV, against a bar of 0.35 and 1.42 for predicting no change", "least_change_taken_as_resolved": "0.95 eV"}}}, "known_limit": "Our DFT code often warns that a k-mesh, which is shifted off Γ, lacks the crystal's symmetry. For 107 bulk crystals with that warning, the HSE06 gaps were within 0.1 eV of VASP's. Its effect on the slabs is untested.", "warnings": ["This is the B form of Ta₂O₅, which is made under pressure, and not the form of usual films.", "Nothing tests how far the two crystals would react in time, or whether this interface could be grown. Other faces, endings or oxygen contents can give very different values."], "substrate": {"formula": "AlN", "space_group": "P6_3mc", "lattice_lengths_A": [3.102, 3.102, 4.972], "face": "(11-20)", "cells_in_the_ending": 1, "outer_planes_before_relaxing": "Al₂N₂, Al₂N₂ at 1.6 Å", "on_the_relaxed_bare_face": "each element's outermost atom lies at a depth of 0.0 Å for N and 0.2 Å for Al", "hse06_gap_eV": 5.64, "r2scan_rvv10_gap_without_spin_orbit_coupling_eV": 4.88, "spin_orbit_coupling_included": false, "bare_ionisation_energy_eV": 6.85, "bare_electron_affinity_eV": 1.2}, "film": {"formula": "Ta2O5", "space_group": "C2/c", "lattice_lengths_A": [12.798, 4.838, 5.511], "face": "(100)", "cells_in_the_ending": 1, "outer_planes_before_relaxing": "O₂, Ta₂ at 0.8 Å, O₂ at 1.2 Å, O₂ at 2.5 Å", "on_the_relaxed_bare_face": "each element's outermost atom lies at a depth of 0.0 Å for O and 0.8 Å for Ta", "note": "The lattice lengths are the unstrained crystal's, and the bare levels the strained film's.", "hse06_gap_eV": 4.69, "r2scan_rvv10_gap_without_spin_orbit_coupling_eV": 3.68, "spin_orbit_coupling_included": true, "bare_ionisation_energy_eV": 8.88, "bare_electron_affinity_eV": 4.2}, "fit": "1 cell of Ta₂O₅(100) on 1 of AlN(11-20), with [010] along [0001], in 26.7 Å² and 90 atoms; the film is strained by +2.8% and −2.5% in the plane and −0.3% along its normal", "values": {"valence_offset_eV": -0.64, "conduction_offset_eV": -1.6, "work_of_separation_J_per_m2": 2.76, "shortest_distance_across_A": 1.82, "interface_dipole_eV": 1.39, "alignment": "staggered (type II), with the lower conduction edge in Ta₂O₅ and the higher valence edge in AlN"}, "standard_errors": {}, "definitions": {"valence_offset_eV": "The film's valence edge less the substrate's.", "conduction_offset_eV": "The film's conduction edge less the substrate's.", "work_of_separation_J_per_m2": "The energy to part the interface into two relaxed slabs, with the film still strained.", "shortest_distance_across_A": "The shortest distance between an atom of the substrate and one of the film.", "interface_dipole_eV": "How far joining raises the film's levels against the substrate's, from where a common vacuum level puts them."}, "search": ["the learned potential PET-MAD, with D3's dispersion, relaxed 32 placings, and has a work of separation of 2.73 J/m² for this one", "AlN ends, before relaxing and in one cell of its face, in Al₂N₂, Al₂N₂ at 1.6 Å", "Ta₂O₅ ends, before relaxing and in one cell of its face, in O₂, Ta₂ at 0.8 Å, O₂ at 1.2 Å, O₂ at 2.5 Å"], "other_endings": [], "bonding": "shortest distance across 1.82 Å (O–Al, the film's atom first); contacts within 1.17 times their covalent radii and 0.7 Å of both atoms' shortest: O–Al 7.5 per nm² at 1.82–1.90 Å, Ta–N 7.5 per nm² at 2.15–2.18 Å", "structure": {"cell_A": [[4.972, 0.0, 0.0], [0.0, 5.372, 0.0], [0.0, 0.0, 50.4]], "symbols": "Al Al N N Al Al N N Al Al N N Al Al N N Al Al N N Al Al N N Al Al N N Al Al N N Al Al N N Al Al N N Al Al N N Al Al N N O O Ta Ta O O O O O O Ta Ta O O O O Ta Ta O O O O O O Ta Ta O O O O Ta Ta O O O O O O Ta Ta O O", "substrate_atoms": 48, "positions_from_the_learned_potential_A": [[4.87, 0.73, 7.47], [2.38, 4.64, 7.47], [3.11, 0.9, 7.3], [0.62, 4.48, 7.3], [0.0, 3.57, 8.78], [2.49, 1.8, 8.78], [3.08, 3.58, 8.82], [0.59, 1.79, 8.82], [4.96, 0.89, 10.4], [2.48, 4.48, 10.4], [3.06, 0.91, 10.38], [0.58, 4.47, 10.38], [4.96, 3.58, 11.93], [2.48, 1.79, 11.93], [3.07, 3.58, 11.93], [0.58, 1.79, 11.93], [4.96, 0.9, 13.48], [2.48, 4.48, 13.48], [3.07, 0.9, 13.48], [0.58, 4.48, 13.48], [4.96, 3.58, 15.03], [2.48, 1.79, 15.03], [3.07, 3.58, 15.03], [0.58, 1.79, 15.03], [4.96, 0.9, 16.58], [2.48, 4.48, 16.58], [3.07, 0.9, 16.58], [0.58, 4.48, 16.58], [4.96, 3.58, 18.13], [2.48, 1.79, 18.13], [3.07, 3.58, 18.13], [0.58, 1.79, 18.13], [4.96, 0.9, 19.68], [2.48, 4.48, 19.67], [3.07, 0.89, 19.68], [0.58, 4.48, 19.68], [4.96, 3.57, 21.22], [2.48, 1.79, 21.23], [3.06, 3.58, 21.21], [0.58, 1.79, 21.23], [0.01, 0.88, 22.79], [2.46, 4.48, 22.76], [3.09, 0.88, 22.76], [0.57, 4.47, 22.79], [4.9, 3.49, 24.22], [2.56, 1.75, 24.33], [3.02, 3.57, 24.25], [0.69, 1.79, 24.27], [4.19, 3.52, 43.1], [3.85, 0.83, 43.1], [0.18, 5.0, 42.33], [2.9, 2.32, 42.33], [1.37, 1.16, 42.41], [1.71, 3.84, 42.4], [3.45, 2.23, 40.52], [4.6, 4.92, 40.52], [1.85, 0.33, 39.16], [1.24, 3.01, 39.17], [2.8, 1.85, 38.78], [0.29, 4.53, 38.78], [3.66, 3.63, 37.98], [4.39, 0.94, 37.98], [1.91, 1.97, 36.86], [1.18, 4.66, 36.86], [2.76, 3.75, 36.06], [0.33, 1.07, 36.06], [3.76, 5.24, 35.67], [4.3, 2.55, 35.67], [1.04, 0.68, 34.33], [2.04, 3.37, 34.33], [4.3, 4.18, 32.98], [3.76, 1.5, 32.98], [0.33, 0.3, 32.6], [2.76, 2.98, 32.6], [1.18, 2.08, 31.79], [1.91, 4.76, 31.79], [4.4, 0.42, 30.68], [3.66, 3.11, 30.67], [0.29, 2.2, 29.88], [2.8, 4.88, 29.87], [1.24, 3.72, 29.47], [1.85, 1.04, 29.5], [3.46, 4.54, 28.12], [4.6, 1.76, 28.15], [1.99, 2.58, 26.61], [1.29, 5.33, 26.43], [2.86, 4.21, 26.34], [0.28, 1.54, 26.37], [3.58, 0.74, 25.59], [4.69, 3.47, 26.03]], "relaxed_positions_A": [[4.87, 0.73, 7.47], [2.38, 4.64, 7.47], [3.11, 0.9, 7.3], [0.62, 4.48, 7.3], [0.0, 3.57, 8.78], [2.49, 1.8, 8.78], [3.08, 3.58, 8.82], [0.59, 1.79, 8.82], [4.96, 0.89, 10.4], [2.48, 4.48, 10.4], [3.06, 0.91, 10.38], [0.58, 4.47, 10.38], [4.96, 3.58, 11.93], [2.48, 1.79, 11.93], [3.07, 3.58, 11.93], [0.58, 1.79, 11.93], [4.96, 0.9, 13.48], [2.48, 4.48, 13.48], [3.07, 0.9, 13.48], [0.58, 4.48, 13.48], [4.96, 3.58, 15.03], [2.48, 1.79, 15.03], [3.07, 3.58, 15.03], [0.58, 1.79, 15.03], [4.96, 0.9, 16.58], [2.48, 4.48, 16.58], [3.07, 0.9, 16.58], [0.58, 4.48, 16.58], [4.96, 3.58, 18.13], [2.48, 1.79, 18.13], [3.07, 3.58, 18.13], [0.58, 1.79, 18.13], [4.96, 0.9, 19.68], [2.48, 4.48, 19.68], [3.07, 0.9, 19.68], [0.58, 4.48, 19.69], [4.96, 3.57, 21.23], [2.48, 1.79, 21.24], [3.06, 3.58, 21.22], [0.58, 1.79, 21.24], [0.01, 0.88, 22.8], [2.46, 4.48, 22.77], [3.09, 0.88, 22.77], [0.57, 4.47, 22.8], [4.9, 3.5, 24.24], [2.56, 1.75, 24.35], [3.02, 3.57, 24.27], [0.69, 1.79, 24.29], [4.2, 3.52, 43.11], [3.86, 0.84, 43.11], [0.18, 5.01, 42.34], [2.9, 2.32, 42.34], [1.37, 1.16, 42.42], [1.71, 3.85, 42.41], [3.45, 2.24, 40.53], [4.61, 4.92, 40.53], [1.85, 0.33, 39.17], [1.24, 3.02, 39.17], [2.8, 1.86, 38.79], [0.29, 4.54, 38.79], [3.67, 3.63, 37.99], [4.4, 0.94, 37.99], [1.91, 1.98, 36.87], [1.18, 4.66, 36.87], [2.76, 3.76, 36.07], [0.33, 1.07, 36.07], [3.77, 5.24, 35.68], [4.3, 2.56, 35.68], [1.05, 0.69, 34.34], [2.05, 3.37, 34.34], [4.3, 4.19, 32.99], [3.76, 1.5, 32.99], [0.33, 0.3, 32.61], [2.76, 2.99, 32.61], [1.18, 2.09, 31.8], [1.91, 4.77, 31.8], [4.41, 0.41, 30.69], [3.66, 3.1, 30.68], [0.29, 2.19, 29.89], [2.81, 4.88, 29.88], [1.25, 3.71, 29.49], [1.85, 1.03, 29.51], [3.48, 4.54, 28.14], [4.58, 1.77, 28.17], [1.99, 2.59, 26.63], [1.3, 5.34, 26.42], [2.87, 4.21, 26.35], [0.27, 1.55, 26.38], [3.59, 0.74, 25.6], [4.7, 3.47, 26.05]], "largest_force_eV_per_A": 0.059}, "run_times": ["structure search with the learned potential PET-MAD and D3 (90 atoms): 278 s on 16 vCPUs (AMD EPYC).", "r²SCAN+rVV10 potentials and edges of a bulk crystal in our DFT code, 2 runs (4 to 14 atoms): 4 to 9 s each on 16 vCPUs (AMD EPYC, Intel Xeon).", "HSE06 band edges of a bulk crystal in our DFT code, 2 runs (4 to 14 atoms): 8 to 10 s each on 16 vCPUs (AMD EPYC, Intel Xeon).", "r²SCAN+rVV10 relaxation of a slab in our DFT code, 3 runs (42 to 90 atoms): 52 to 133 s each on 16 vCPUs (Intel Xeon).", "r²SCAN+rVV10 single point of a slab in our DFT code, 3 runs (42 to 90 atoms): 12 to 80 s each on 16 vCPUs (Intel Xeon)."]}